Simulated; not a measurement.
{"material": "Fd-3m ZnAl₂S₄(111) on R-3m Th₃N₄(0001)", "family": "junctions of semiconductors and insulators", "design": {"substrate": "Th3N4", "film": "ZnAl2S4", "fit": 1}, "method": "One abrupt interface between two stoichiometric slabs in vacuum, at 0 K, with the film strained to the substrate. Indices are on the axes of each space group's standard setting. Each crystal was relaxed beforehand in r²SCAN+rVV10 in VASP. The learned potential PET-MAD ranked its faces and endings, and with D3 chose the arrangement, and but for magnetic metals and some other magnets set the film's thinning and inner displacements and each slab's far face, which DFT holds as they are. r²SCAN+rVV10 in our DFT code (PAW, 480 eV, dipole correction) relaxed up to 6 Å on each side of the interface, and the same atoms of each slab alone, for up to three pairs of endings. The values are those of the pair with the highest work of separation less the cost of its two cuts, which is the potential's less what the bare slabs gain in DFT. Band edges are those of the unstrained bulk crystals in HSE06, plus any spin–orbit shift from r²SCAN in VASP, lined up by the atoms' potentials in each slab's middle, and followed to the interface along any field there.", "check_against_measurements": {"summary": "The valence offsets were compared with published measurements on 103 pairs, whatever face was measured, and the conduction offsets on 40, many of them derived from measured gaps. They were 0.91 and 0.93 eV off (root mean square). Half of the valence offsets were within 0.38 eV, but 19 missed by over 1 eV, and the worst by 3.9 eV. Sorted afterwards, those with a face that is said to be made neutral by a partly filled plane, or with a warning of a field, did no better than predicting no change, and those with a gap of over 6 eV were about 1.2 eV off. The work and the dipole are unchecked. About a fifth of the library was added after this comparison: most of its magnets, ordered alloys and semimetals, every crystal of over 24 atoms, and those with Pr, Nd or a noble gas.", "properties": {"valence offset": {"bar": "missed, with a mean error in a change of 0.92 eV, against a bar of 0.35 and 1.76 for predicting no change", "least_change_taken_as_resolved": "0.95 eV"}, "conduction offset": {"bar": "missed, with a mean error in a change of 0.70 eV, against a bar of 0.35 and 1.42 for predicting no change", "least_change_taken_as_resolved": "0.95 eV"}}}, "known_limit": "Our DFT code often warns that a k-mesh, which is shifted off Γ, lacks the crystal's symmetry. For 107 bulk crystals with that warning, the HSE06 gaps were within 0.1 eV of VASP's. Its effect on the slabs is untested.", "warnings": ["Nothing tests how far the two crystals would react in time, or whether this interface could be grown. Other faces, endings or oxygen contents can give very different values."], "caution": "Some of these results are doubtful; see the notes after them.", "substrate": {"formula": "Th3N4", "space_group": "R-3m", "lattice_lengths_A": [3.872, 3.872, 27.299], "face": "(0001)", "cells_in_the_ending": 1, "outer_planes_before_relaxing": "N, Th at 0.6 Å, N at 2.4 Å", "on_the_relaxed_bare_face": "each element's outermost atom lies at a depth of 0.0 Å for N and 0.5 Å for Th", "hse06_gap_eV": 2.23, "r2scan_rvv10_gap_without_spin_orbit_coupling_eV": 1.74, "spin_orbit_coupling_included": true, "bare_ionisation_energy_eV": 4.82, "bare_electron_affinity_eV": 2.59}, "film": {"formula": "ZnAl2S4", "space_group": "Fd-3m", "lattice_lengths_A": [9.982, 9.982, 9.982], "face": "(111)", "cells_in_the_ending": 2, "outer_planes_before_relaxing": "Al, Zn₂ at 0.7 Å, S₈ at 1.5 Å, Al₆ at 2.9 Å", "on_the_relaxed_bare_face": "each element's outermost atom lies at a depth of 0.0 Å for Al, 0.8 Å for Zn and 1.0 Å for S", "note": "The lattice lengths are the unstrained crystal's, and the bare levels the strained film's.", "hse06_gap_eV": 3.41, "r2scan_rvv10_gap_without_spin_orbit_coupling_eV": 2.87, "spin_orbit_coupling_included": true, "bare_ionisation_energy_eV": 5.89, "bare_electron_affinity_eV": 2.47}, "fit": "2 cells of ZnAl₂S₄(111) on 6 of Th₃N₄(0001), with [1-10] along [10-10], in 77.9 Å² and 196 atoms; the film is strained by −5.0% and −5.0% in the plane and +3.0% along its normal", "values": {"valence_offset_eV": -0.51, "conduction_offset_eV": 0.67, "work_of_separation_J_per_m2": 1.81, "shortest_distance_across_A": 1.79, "interface_dipole_eV": 0.56, "alignment": "straddling (type I), with the lower conduction edge in Th₃N₄ and the higher valence edge in Th₃N₄"}, "standard_errors": {}, "definitions": {"valence_offset_eV": "The film's valence edge less the substrate's.", "conduction_offset_eV": "The film's conduction edge less the substrate's.", "work_of_separation_J_per_m2": "The energy to part the interface into two relaxed slabs, with the film still strained.", "shortest_distance_across_A": "The shortest distance between an atom of the substrate and one of the film.", "interface_dipole_eV": "How far joining raises the film's levels against the substrate's, from where a common vacuum level puts them."}, "search": ["the learned potential PET-MAD, with D3's dispersion, relaxed 32 placings, and has a work of separation of 1.80 J/m² for this one", "Th₃N₄ ends, before relaxing and in one cell of its face, in N, Th at 0.6 Å, N at 2.4 Å", "ZnAl₂S₄(111) is made neutral by a partly filled outer plane, and ends, before relaxing and in 2 cells of its face, in Al, Zn₂ at 0.7 Å, S₈ at 1.5 Å, Al₆ at 2.9 Å"], "other_endings": [], "bonding": "shortest distance across 1.79 Å (Al–N, the film's atom first); contacts within 1.17 times their covalent radii and 0.7 Å of both atoms' shortest: Al–N 1.3 per nm² at 1.79 Å, Zn–N 2.6 per nm² at 1.96–2.01 Å, S–Th 6.4 per nm² at 2.88–3.57 Å", "structure": {"cell_A": [[0.0, 6.707, 0.0], [-11.616, 0.0, 0.0], [0.0, 0.0, 56.0]], "symbols": "N Th N Th N Th N N Th N Th N Th N N Th N Th N Th N N Th N Th N Th N N Th N Th N Th N N Th N Th N Th N N Th N Th N Th N N Th N Th N Th N N Th N Th N Th N N Th N Th N Th N N Th N Th N Th N N Th N Th N Th N Al Zn Zn S S S S S S S S Al Al Al Al Al Al S S S S S S S S Zn Zn Al Al Zn Zn S S S S S S S S Al Al Al Al Al Al S S S S S S S S Zn Zn Al Al Zn Zn S S S S S S S S Al Al Al Al Al Al S S S S S S S S Zn Zn Al Al Zn Zn S S S S S S S S Al Al Al Al Al Al S S S S S S S S Zn Zn Al", "substrate_atoms": 84, "positions_from_the_learned_potential_A": [[-5.82, 1.1, 7.46], [-7.76, 2.22, 8.03], [-5.8, 3.35, 9.85], [-5.82, 1.11, 11.06], [-7.74, 2.24, 12.25], [-5.81, 3.35, 14.09], [-5.81, 1.12, 14.67], [-5.81, 3.35, 16.54], [-5.81, 1.12, 17.12], [-7.74, 2.24, 18.96], [-7.75, 0.04, 20.03], [-5.98, 1.14, 21.44], [-7.84, 2.28, 23.02], [-7.75, 6.69, 23.9], [-7.76, 4.46, 7.46], [-9.7, 5.57, 8.03], [-7.74, 6.7, 9.85], [-7.76, 4.46, 11.06], [-9.68, 5.59, 12.25], [-7.74, 6.71, 14.09], [-7.74, 4.47, 14.67], [-7.74, 6.71, 16.54], [-7.74, 4.47, 17.12], [-9.68, 5.59, 18.96], [-9.72, 3.39, 20.18], [-7.73, 4.45, 21.38], [-9.73, 5.7, 22.96], [-9.73, 3.49, 23.59], [-1.95, 1.1, 7.46], [-3.89, 2.22, 8.03], [-1.93, 3.35, 9.85], [-1.95, 1.11, 11.06], [-3.87, 2.24, 12.25], [-1.94, 3.35, 14.09], [-1.94, 1.12, 14.67], [-1.94, 3.35, 16.54], [-1.94, 1.12, 17.12], [-3.87, 2.24, 18.96], [-3.85, 6.68, 20.09], [-2.0, 0.86, 21.24], [-3.92, 2.3, 23.42], [-3.9, 0.05, 23.59], [-3.89, 4.46, 7.46], [-5.82, 5.57, 8.03], [-3.87, 6.7, 9.85], [-3.89, 4.46, 11.06], [-5.81, 5.59, 12.25], [-3.87, 6.71, 14.09], [-3.87, 4.47, 14.67], [-3.87, 6.71, 16.54], [-3.87, 4.47, 17.12], [-5.81, 5.59, 18.96], [-5.79, 3.34, 20.1], [-4.05, 4.51, 21.38], [-5.78, 5.63, 22.99], [-5.92, 3.4, 23.82], [-9.7, 1.1, 7.46], [-0.02, 2.22, 8.03], [-9.67, 3.35, 9.85], [-9.69, 1.11, 11.06], [-11.62, 2.24, 12.25], [-9.68, 3.35, 14.09], [-9.68, 1.12, 14.67], [-9.68, 3.35, 16.54], [-9.68, 1.12, 17.12], [-0.0, 2.24, 18.96], [-0.09, 6.69, 20.04], [-9.35, 1.04, 21.42], [-0.04, 2.5, 24.26], [-11.6, 0.15, 23.88], [-0.02, 4.46, 7.46], [-1.95, 5.57, 8.03], [-11.61, 6.7, 9.85], [-0.01, 4.46, 11.06], [-1.94, 5.59, 12.25], [-0.0, 6.71, 14.09], [-11.62, 4.47, 14.67], [-0.0, 6.71, 16.54], [-0.0, 4.47, 17.12], [-1.94, 5.59, 18.96], [-1.91, 3.26, 20.52], [-11.52, 4.76, 21.29], [-1.92, 5.76, 23.12], [-1.87, 3.36, 23.11], [-9.76, 3.04, 48.54], [-5.75, 3.03, 47.34], [-0.27, 6.39, 47.61], [-4.88, 4.93, 47.46], [-7.96, 3.03, 47.29], [-4.88, 1.14, 47.46], [-10.68, 1.45, 47.32], [-2.34, 6.38, 47.51], [-10.69, 4.61, 47.32], [-2.03, 3.03, 47.27], [-7.89, 6.38, 47.22], [-8.76, 4.77, 45.84], [-0.24, 3.03, 45.86], [-8.76, 1.28, 45.84], [-3.06, 1.35, 46.04], [-5.9, 6.38, 46.0], [-3.06, 4.71, 46.04], [-9.81, 3.03, 44.62], [-3.98, 6.38, 44.61], [-6.92, 1.24, 44.43], [-3.86, 3.03, 44.49], [-6.92, 4.82, 44.43], [-1.18, 4.62, 44.46], [-9.71, 6.38, 44.42], [-1.18, 1.43, 44.46], [-5.88, 3.03, 43.57], [-0.16, 6.38, 43.56], [-2.06, 3.03, 42.95], [-7.87, 6.38, 42.95], [-9.8, 3.02, 42.32], [-3.99, 6.38, 42.32], [-8.78, 4.81, 41.42], [-0.24, 3.03, 41.42], [-8.78, 1.24, 41.42], [-2.97, 1.45, 41.42], [-6.05, 6.38, 41.42], [-2.97, 4.59, 41.42], [-5.93, 3.02, 41.29], [-0.13, 6.38, 41.29], [-1.09, 4.7, 39.98], [-4.0, 3.02, 39.98], [-1.09, 1.35, 39.98], [-6.9, 1.35, 39.98], [-9.8, 6.38, 39.98], [-6.9, 4.7, 39.98], [-2.06, 3.02, 38.67], [-7.87, 6.38, 38.67], [-10.83, 1.24, 38.55], [-7.75, 3.02, 38.55], [-10.83, 4.81, 38.55], [-5.02, 4.59, 38.55], [-1.94, 6.38, 38.55], [-5.02, 1.46, 38.55], [-9.81, 3.03, 37.65], [-4.0, 6.38, 37.65], [-5.93, 3.03, 37.01], [-0.12, 6.38, 37.01], [-2.06, 3.02, 36.38], [-7.87, 6.38, 36.38], [-1.03, 4.81, 35.48], [-4.11, 3.03, 35.48], [-1.03, 1.24, 35.48], [-6.84, 1.45, 35.48], [-9.92, 6.38, 35.48], [-6.84, 4.59, 35.48], [-9.81, 3.02, 35.36], [-4.0, 6.38, 35.36], [-4.96, 4.7, 34.05], [-7.87, 3.02, 34.05], [-4.96, 1.35, 34.05], [-10.77, 1.35, 34.05], [-2.06, 6.38, 34.05], [-10.77, 4.7, 34.05], [-5.93, 3.02, 32.74], [-0.12, 6.38, 32.74], [-3.08, 1.24, 32.61], [-0.01, 3.02, 32.61], [-3.09, 4.81, 32.61], [-8.89, 4.59, 32.61], [-5.81, 6.38, 32.61], [-8.9, 1.46, 32.61], [-2.06, 3.03, 31.72], [-7.87, 6.38, 31.72], [-9.8, 3.03, 31.08], [-4.0, 6.38, 31.08], [-5.92, 3.04, 30.48], [-0.19, 6.38, 30.46], [-4.86, 4.77, 29.56], [-7.99, 3.05, 29.62], [-4.86, 1.28, 29.6], [-10.75, 1.46, 29.6], [-2.19, 6.34, 29.48], [-10.76, 4.6, 29.56], [-2.08, 3.03, 29.33], [-7.86, 6.39, 29.45], [-8.88, 4.67, 28.2], [-0.12, 3.01, 28.07], [-8.88, 1.4, 28.23], [-3.06, 1.31, 28.02], [-5.83, 6.39, 28.22], [-3.04, 4.67, 27.93], [-9.79, 3.0, 26.79], [-4.04, 6.34, 26.74], [-6.89, 1.41, 26.9], [-3.83, 2.94, 26.47], [-6.94, 4.82, 26.85], [-1.14, 4.48, 26.34], [-9.7, 6.38, 26.8], [-1.11, 1.4, 26.71], [-5.92, 3.16, 25.76], [-0.1, 6.34, 25.81], [-7.78, 6.52, 25.67]], "relaxed_positions_A": [[-5.82, 1.1, 7.46], [-7.76, 2.22, 8.03], [-5.8, 3.35, 9.85], [-5.82, 1.11, 11.06], [-7.74, 2.24, 12.25], [-5.81, 3.35, 14.09], [-5.81, 1.12, 14.67], [-5.81, 3.35, 16.54], [-5.81, 1.12, 17.12], [-7.74, 2.24, 18.96], [-7.74, 0.03, 20.04], [-5.93, 1.16, 21.42], [-7.84, 2.28, 23.04], [-7.76, 6.7, 23.9], [-7.76, 4.46, 7.46], [-9.7, 5.57, 8.03], [-7.74, 6.7, 9.85], [-7.76, 4.46, 11.06], [-9.68, 5.59, 12.25], [-7.74, 6.71, 14.09], [-7.74, 4.47, 14.67], [-7.74, 6.71, 16.54], [-7.74, 4.47, 17.12], [-9.68, 5.59, 18.96], [-9.74, 3.38, 20.22], [-7.69, 4.48, 21.42], [-9.75, 5.7, 22.99], [-9.75, 3.48, 23.5], [-1.95, 1.1, 7.46], [-3.89, 2.22, 8.03], [-1.93, 3.35, 9.85], [-1.95, 1.11, 11.06], [-3.87, 2.24, 12.25], [-1.94, 3.35, 14.09], [-1.94, 1.12, 14.67], [-1.94, 3.35, 16.54], [-1.94, 1.12, 17.12], [-3.87, 2.24, 18.96], [-3.85, 6.71, 20.13], [-2.02, 0.98, 21.21], [-3.9, 2.29, 23.27], [-3.9, 0.03, 23.49], [-3.89, 4.46, 7.46], [-5.82, 5.57, 8.03], [-3.87, 6.7, 9.85], [-3.89, 4.46, 11.06], [-5.81, 5.59, 12.25], [-3.87, 6.71, 14.09], [-3.87, 4.47, 14.67], [-3.87, 6.71, 16.54], [-3.87, 4.47, 17.12], [-5.81, 5.59, 18.96], [-5.79, 3.34, 20.1], [-4.02, 4.44, 21.42], [-5.8, 5.59, 23.03], [-5.92, 3.37, 23.81], [-9.7, 1.1, 7.46], [-0.02, 2.22, 8.03], [-9.67, 3.35, 9.85], [-9.69, 1.11, 11.06], [-11.62, 2.24, 12.25], [-9.68, 3.35, 14.09], [-9.68, 1.12, 14.67], [-9.68, 3.35, 16.54], [-9.68, 1.12, 17.12], [0.0, 2.24, 18.96], [-0.06, 6.71, 20.07], [-9.41, 1.01, 21.39], [-0.05, 2.49, 24.33], [-11.63, 0.12, 23.86], [-0.02, 4.46, 7.46], [-1.95, 5.57, 8.03], [-11.61, 6.7, 9.85], [-0.01, 4.46, 11.06], [-1.94, 5.59, 12.25], [0.0, 6.71, 14.09], [-11.62, 4.47, 14.67], [0.0, 6.71, 16.54], [0.0, 4.47, 17.12], [-1.94, 5.59, 18.96], [-1.89, 3.28, 20.4], [-11.55, 4.71, 21.24], [-1.95, 5.69, 23.12], [-1.85, 3.35, 23.22], [-9.75, 3.02, 48.54], [-5.75, 3.01, 47.34], [-0.27, 6.37, 47.61], [-4.87, 4.91, 47.46], [-7.95, 3.01, 47.29], [-4.88, 1.12, 47.45], [-10.68, 1.43, 47.32], [-2.34, 6.36, 47.51], [-10.68, 4.59, 47.31], [-2.03, 3.01, 47.27], [-7.89, 6.36, 47.22], [-8.76, 4.75, 45.83], [-0.24, 3.01, 45.85], [-8.76, 1.27, 45.83], [-3.06, 1.33, 46.04], [-5.9, 6.36, 46.0], [-3.05, 4.69, 46.04], [-9.81, 3.01, 44.62], [-3.98, 6.36, 44.61], [-6.92, 1.22, 44.43], [-3.85, 3.01, 44.48], [-6.92, 4.8, 44.43], [-1.18, 4.6, 44.46], [-9.71, 6.36, 44.42], [-1.18, 1.41, 44.46], [-5.88, 3.01, 43.57], [-0.16, 6.36, 43.55], [-2.06, 3.01, 42.95], [-7.86, 6.36, 42.95], [-9.8, 3.0, 42.31], [-3.99, 6.36, 42.31], [-8.77, 4.79, 41.42], [-0.24, 3.01, 41.41], [-8.77, 1.22, 41.42], [-2.97, 1.44, 41.42], [-6.05, 6.36, 41.41], [-2.96, 4.57, 41.42], [-5.93, 3.01, 41.29], [-0.12, 6.36, 41.29], [-1.09, 4.68, 39.98], [-3.99, 3.0, 39.98], [-1.09, 1.33, 39.98], [-6.9, 1.33, 39.98], [-9.8, 6.36, 39.98], [-6.9, 4.68, 39.98], [-2.06, 3.0, 38.67], [-7.86, 6.36, 38.67], [-10.83, 1.22, 38.54], [-7.75, 3.01, 38.54], [-10.83, 4.79, 38.54], [-5.02, 4.57, 38.54], [-1.94, 6.36, 38.54], [-5.02, 1.44, 38.54], [-9.8, 3.01, 37.65], [-4.0, 6.36, 37.65], [-5.93, 3.01, 37.01], [-0.12, 6.36, 37.01], [-2.06, 3.0, 36.38], [-7.86, 6.36, 36.38], [-1.03, 4.79, 35.48], [-4.11, 3.01, 35.48], [-1.03, 1.22, 35.48], [-6.84, 1.44, 35.48], [-9.92, 6.36, 35.48], [-6.84, 4.57, 35.48], [-9.8, 3.01, 35.35], [-3.99, 6.36, 35.35], [-4.96, 4.68, 34.04], [-7.86, 3.0, 34.04], [-4.96, 1.33, 34.04], [-10.77, 1.33, 34.04], [-2.06, 6.36, 34.04], [-10.77, 4.68, 34.04], [-5.93, 3.0, 32.73], [-0.12, 6.36, 32.73], [-3.08, 1.22, 32.61], [-0.0, 3.01, 32.61], [-3.09, 4.79, 32.61], [-8.89, 4.57, 32.61], [-5.81, 6.36, 32.61], [-8.89, 1.44, 32.61], [-2.06, 3.01, 31.71], [-7.87, 6.36, 31.71], [-9.8, 3.01, 31.07], [-3.99, 6.36, 31.07], [-5.92, 3.02, 30.47], [-0.18, 6.36, 30.45], [-4.86, 4.75, 29.55], [-7.99, 3.03, 29.61], [-4.86, 1.25, 29.59], [-10.74, 1.44, 29.6], [-2.2, 6.32, 29.48], [-10.74, 4.58, 29.54], [-2.08, 3.01, 29.32], [-7.85, 6.37, 29.43], [-8.86, 4.65, 28.18], [-0.11, 2.99, 28.08], [-8.87, 1.38, 28.23], [-3.06, 1.29, 28.01], [-5.82, 6.37, 28.21], [-3.04, 4.64, 27.94], [-9.77, 2.98, 26.79], [-4.03, 6.32, 26.74], [-6.88, 1.41, 26.89], [-3.78, 2.91, 26.44], [-6.92, 4.8, 26.8], [-1.12, 4.46, 26.37], [-9.7, 6.36, 26.78], [-1.09, 1.35, 26.75], [-5.87, 3.13, 25.76], [-0.1, 6.3, 25.8], [-7.78, 6.53, 25.68]], "largest_force_eV_per_A": 0.024}, "notes_on_the_results": {"warnings": ["In the slab of ZnAl₂S₄, the elements' potentials have shifted from the bulk's by amounts that differ by 0.36 eV, and their mean places its edges.", "Alone, the slab of ZnAl₂S₄ has states deep in its gap, as a face that isn't fully reconstructed does. Its bare levels, the dipole and the work may therefore be far from a real surface's, and so may the line-up where the crystals hardly bond.", "The joined cell has next to no gap in r²SCAN, so the offsets depend on how the states there are filled."]}, "run_times": ["structure search with the learned potential PET-MAD and D3 (196 atoms): 824 s on 16 vCPUs (AMD EPYC).", "r²SCAN+rVV10 potentials and edges of a bulk crystal in our DFT code, 2 runs (7 to 14 atoms): 6 to 11 s each on 16 vCPUs (AMD EPYC, Intel Xeon).", "HSE06 band edges of a bulk crystal in our DFT code, 2 runs (7 to 14 atoms): 7 to 12 s each on 16 vCPUs (AMD EPYC).", "r²SCAN+rVV10 relaxation of a slab in our DFT code, 3 runs (84 to 196 atoms): 124 to 2,099 s each on 16 vCPUs (AMD EPYC).", "r²SCAN+rVV10 single point of a slab in our DFT code, 3 runs (84 to 196 atoms): 61 to 301 s each on 16 vCPUs (AMD EPYC)."]}